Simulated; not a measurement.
{"property": "nucleation of a metal on a surface: a small cluster, flat against heaped", "metal": "Mn", "atoms": 2, "substrate": "TiN(111), with a full layer of NH in the places of the next N", "series": ["Mn clusters on TiN(111), with a full layer of NH in the places of the next N, by the number of atoms", "Clusters of 2 atoms on TiN(111), with a full layer of NH in the places of the next N, by the metal", "Clusters of 2 Mn atoms, by the substrate"], "slab": "The slab was cut from the bulk crystal, with 7 atomic layers, of which 4 are Ti. The lowest 3 are held at the bulk's places. A held layer of O covers its back. Its cell has 120 atoms. The full, ordered layer is an idealised ending.", "method": "Plane-wave PAW DFT, with a dipole correction, a 3×3 k-mesh and 0.15 eV of Gaussian smearing, from which the energies are extrapolated to none. r²SCAN+rVV10 (cutoff 570 eV) chose the structures. RPBE (510 eV) and PBEsol (510 eV) relaxed those again wherever they give a value, with no wider search. All are on r²SCAN+rVV10's lattice. In the DFT code each final energy had a search for lower electronic states with collinear spins, which doesn't try every magnetic order. There is no spin–orbit, zero-point or thermal term, and no vibrations were calculated. The free atom is in each method's lowest state, which needn't be the real atom's.", "search": "The learned potentials PET-MAD-S v1.6.0 and PET-OMat-S v1.0.0 (with D3) and a third one relaxed 406 random, grown and altered starts, some of them as deep as the lone adatom, and any that split or came within 4.3 Å of its periodic image was dropped. r²SCAN+rVV10 at 450 eV on a 2×2 k-mesh shifted off Γ began to relax 22 of their low structures, and went on with 14, of which 4 had the full settings. A potential also chose some of the relaxations' steps, but every structure here ends on DFT's own forces (at most 0.06 eV/Å, or 0.08 in the other relaxed methods).", "definitions": "A cluster is heaped if an atom sits on top of others, or stands over 1.2 Å above one and clearly further from the slab, so an upright one counts. Any other is called flat, and can be tilted, puckered or even three-dimensional. Either may be a saddle. One under which a bond of the slab has parted counts apart, as reacted. Reactions, alloying and defects weren't searched for. But for their difference, the energies are of the lower of flat and heaped, and a positive binding is a gain.", "known_errors": "This method missed our own marks against measurements. In r²SCAN+rVV10, dimers' binding on metals had a median error of 47% (0.09 eV; always guessing the measured median gives 34%), too strong in 6 of 14, with the right sign in 10 of 11 changes over 0.1 eV. Lone atoms' binding, nearly all on metals, had a median error of 26% (0.53 eV; always guessing the measured median gives 15%), too strong in 21 of 26, with the right sign in 48 of 62 changes over 0.1 eV. Whether the flat cluster of six is the lower gave the observed wetting in 50 of 59 pairs, and wrongly said 'wets' in 9 and 'does not wet' in 0, while guessing that metals alone are wetted gets 50. No nitride, silica or passivated face was among these. A search of twice the effort from another seed, on 25 random pairs of this sort, ended over 0.1 eV lower for 8 of 129 structures and as much higher for 1 (by at most 1.2 eV, or 11% of that one's binding against free atoms). It found 6 forms that the first hadn't, and missed 3. With a denser mesh (and a metal one layer thicker) or a wider sheet, the binding per atom of 12 clusters of four against free atoms moved by at most 0.09 eV (2%). Heaped less flat moved by at most 0.11 eV (10% of its mean size), but for one case whose new search missed the lowest heap, by 2.0 eV.", "doubts": ["Some of these results are doubtful; see the notes after them."], "energies_eV": {"heaped less flat, for the whole cluster (positive if flat is lower)": {"r²SCAN+rVV10": 1.31, "RPBE": 0.42}, "binding per atom, against lone adatoms": {"r²SCAN+rVV10": 0.08, "RPBE": 0.07}, "binding of the last atom, against a lone adatom": {"r²SCAN+rVV10": 0.17, "RPBE": 0.14}, "binding per atom, against free atoms": {"r²SCAN+rVV10": 2.37, "RPBE": 1.61}}, "agreement_on_the_sign": {"heaped less flat, for the whole cluster (positive if flat is lower)": "all 2 methods agree", "binding per atom, against lone adatoms": "all 2 methods agree"}, "changes_of_form": ["In PBEsol the flat cluster reacted with the surface."], "reacted_over_the_lowest_intact_in_r²SCAN+rVV10_eV": -1.44, "structures_in_r²SCAN+rVV10": {"surface_cell_ang": [[10.35, 0.0], [-5.17, 8.96]], "flat": {"shape": "a line", "raised_atoms": 0, "distances_between_neighbours_ang": [2.84], "each_atom's_nearest_in_the_slab_ang": ["N 2.11, N 2.11, N 2.15, H 2.33, H 2.39, H 2.41", "N 2.11, N 2.11, N 2.15, H 2.33, H 2.39, H 2.41"], "heights_over_the_clean_slab's_highest_atom_but_H_ang": [1.36, 1.36], "largest_move_of_a_slab_atom_but_H_ang": 0.13, "bader_charge_e": 1.49, "atoms'_Hirshfeld_moments_muB": [4.8, -4.8], "moment_of_the_cell_muB": 0.0, "work_function_eV": 3.55, "binding_within_the_cluster_lifted_off_and_frozen_eV": 0.48, "binding_of_that_frozen_cluster_to_the_slab_eV": 4.25, "distance_to_its_periodic_image_ang": 8.0, "atoms_from_its_middle_ang": ["Mn 0.00 -1.42 0.00", "Mn 0.00 1.42 0.00"], "nearest_slab_atoms_ang": ["N -1.68 -1.49 -1.27", "N -1.68 1.49 -1.27", "N 0.94 0.00 -1.24", "N 0.86 -2.94 -1.25", "N 0.87 2.94 -1.25", "H -2.29 1.42 -0.45", "H -2.29 -1.43 -0.45", "H 1.80 0.00 -0.67", "H 1.19 3.47 -0.44", "H 1.19 -3.47 -0.44", "Ti -0.86 0.00 -2.48", "Ti -0.85 -3.01 -2.42", "Ti -0.85 3.01 -2.42", "Ti 1.77 1.53 -2.48", "Ti 1.77 -1.53 -2.48"]}, "heaped": {"shape": "a line", "raised_atoms": 1, "distances_between_neighbours_ang": [2.55], "each_atom's_nearest_in_the_slab_ang": ["H 3.69", "N 2.04, N 2.04, N 2.04"], "heights_over_the_clean_slab's_highest_atom_but_H_ang": [3.77, 1.22], "largest_move_of_a_slab_atom_but_H_ang": 0.1, "bader_charge_e": 0.87, "atoms'_Hirshfeld_moments_muB": [4.5, -4.3], "moment_of_the_cell_muB": 0.0, "work_function_eV": 2.54, "binding_within_the_cluster_lifted_off_and_frozen_eV": 0.6, "binding_of_that_frozen_cluster_to_the_slab_eV": 2.82, "distance_to_its_periodic_image_ang": 10.3, "atoms_from_its_middle_ang": ["Mn 0.00 0.00 1.27", "Mn 0.00 0.00 -1.27"], "nearest_slab_atoms_ang": ["N 0.85 1.48 -2.40", "N 0.85 -1.47 -2.40", "N -1.70 0.00 -2.40", "H -2.33 0.00 -1.59", "H 1.17 -2.02 -1.59", "H 1.17 2.03 -1.59", "Ti -0.88 -1.53 -3.58", "Ti 1.77 0.00 -3.58", "Ti -0.88 1.53 -3.58"]}, "reacted": {"shape": "a line", "distances_between_neighbours_ang": [2.68], "each_atom's_nearest_in_the_slab_ang": ["H 1.84, N 1.98, N 2.06, N 2.11", "H 1.84, N 1.98, N 2.06, N 2.11"], "heights_over_the_clean_slab's_highest_atom_but_H_ang": [1.22, 1.22], "slab_bonds_parted": {"H–N": 1}, "largest_move_of_a_slab_atom_but_H_ang": 0.16, "bader_charge_e": 2.35, "atoms'_Hirshfeld_moments_muB": [4.2, -4.2], "moment_of_the_cell_muB": 0.0, "work_function_eV": 2.81, "distance_to_its_periodic_image_ang": 8.1, "atoms_from_its_middle_ang": ["Mn 0.00 1.34 0.00", "Mn 0.00 -1.34 0.00"], "nearest_slab_atoms_ang": ["H -0.23 0.00 1.24", "N 0.79 0.00 -1.24", "N 0.76 2.93 -1.07", "N 0.76 -2.93 -1.07", "N -1.78 1.49 -1.13", "N -1.78 -1.49 -1.13", "H -2.37 1.43 -0.30", "H -2.37 -1.43 -0.30", "H 1.09 -3.51 -0.29", "H 1.09 3.51 -0.29", "Ti 1.67 -1.47 -2.30", "Ti 1.67 1.46 -2.30", "Ti -0.96 0.00 -2.36", "Ti -0.97 3.01 -2.28", "Ti -0.97 -3.02 -2.28", "H 3.36 1.49 -0.20", "H 3.36 -1.49 -0.20"]}}, "lone_adatom": {"binding_against_the_free_atom_eV": {"r²SCAN+rVV10": 2.28, "RPBE": 1.54, "PBEsol": 2.91}, "in_r²SCAN+rVV10": {"each_atom's_nearest_in_the_slab_ang": ["N 2.10, N 2.10, N 2.10, H 2.35, H 2.35, H 2.35"], "heights_over_the_clean_slab's_highest_atom_but_H_ang": [1.31], "largest_move_of_a_slab_atom_but_H_ang": 0.09, "bader_charge_e": 0.77, "atoms'_Hirshfeld_moments_muB": [5.1], "moment_of_the_cell_muB": 5.5, "work_function_eV": 3.13}}, "free_atom's_unpaired_electrons": {"r²SCAN+rVV10": 5.0, "RPBE": 5.0, "PBEsol": 5.0}, "clean_slab_in_r²SCAN+rVV10": {"work_function_eV": 2.51}, "notes_on_the_results": {"doubts": ["The lone adatom is only metastable. A separate search found one that stretches or opens a bond of the surface, and is more strongly bound by 0.51 eV in r²SCAN+rVV10 (18% of its binding) and 0.57 eV in RPBE (27% of its binding).", "With 2 Mn a reacted structure lies lower in r²SCAN+rVV10, so the intact ones that the energies use are only metastable."]}, "run_times": ["relaxations with a learned potential, and not DFT, 6 runs (121 to 122 atoms): 1 to 13 s each on one shared H100.", "search for a cluster's structures on the learned potential PET-MAD-S v1.6.0, 2 runs (121 to 122 atoms): 478 to 589 s each on 8 vCPUs (AMD EPYC).", "search for a cluster's structures on the learned potential PET-OMat-S v1.0.0, 2 runs (121 to 122 atoms): 348 to 729 s each on 8 vCPUs (AMD EPYC).", "r²SCAN+rVV10 points of a first look at a cluster, in the DFT code, 6 runs (121 to 122 atoms): 172 to 329 s each on 16 vCPUs (AMD EPYC, AMD EPYC 9755, Intel Xeon 6975P-C).", "r²SCAN+rVV10 points of a first look at a cluster (first steps chosen on PET-MAD-S v1.6.0, corrected to them), in the DFT code, 7 runs (121 to 122 atoms): 249 to 556 s each on 16 vCPUs (AMD EPYC, AMD EPYC 9755, Intel Xeon, Intel Xeon 6975P-C).", "r²SCAN+rVV10 points of a first look at a cluster (first steps chosen on PET-OMat-S v1.0.0, corrected to them), in the DFT code, 9 runs (121 to 122 atoms): 138 to 626 s each on 16 vCPUs (AMD EPYC, AMD EPYC 9755, Intel Xeon, Intel Xeon 6975P-C).", "r²SCAN+rVV10 points that relax a cluster (first steps chosen on PET-OMat-S v1.0.0, corrected to them), in the DFT code, 7 runs (121 to 122 atoms): 68 to 475 s each on 16 vCPUs (AMD EPYC, AMD EPYC 9755, Intel Xeon).", "r²SCAN+rVV10 points that relax a cluster (first steps chosen on PET-MAD-S v1.6.0, corrected to them), in the DFT code, 4 runs (121 to 122 atoms): 276 to 875 s each on 16 vCPUs (Intel Xeon, Intel Xeon 6975P-C, Intel Xeon Platinum 8259CL).", "r²SCAN+rVV10 points that relax a cluster, in the DFT code (122 atoms): 282 s on 16 vCPUs (Intel Xeon).", "r²SCAN+rVV10 points that relax a cluster, with the search for lower states (first steps chosen on PET-OMat-S v1.0.0, corrected to them), in the DFT code, 4 runs (121 to 122 atoms): 445 to 2,677 s each on 32 vCPUs (AMD EPYC, AMD EPYC 9755, Intel Xeon).", "search for a cluster's structures at the lone adatom's depth, on the learned potential PET-MAD-S v1.6.0, 2 runs (122 atoms): 83 to 94 s each on 16 vCPUs (AMD EPYC).", "search for a cluster's structures at the lone adatom's depth, on the learned potential PET-OMat-S v1.0.0, 2 runs (122 atoms): 89 to 103 s each on 16 vCPUs (AMD EPYC, Intel Xeon).", "r²SCAN+rVV10 points of a first look at a cluster (first steps chosen on PET-MAD-S v1.6.0, corrected to them), in the DFT code, 2 runs (122 atoms): 28 to 30 s each on one H100.", "r²SCAN+rVV10 points of a first look at a cluster (first steps chosen on PET-OMat-S v1.0.0, corrected to them), in the DFT code (122 atoms): 27 s on one H100.", "r²SCAN+rVV10 points that relax a cluster (first steps chosen on PET-MAD-S v1.6.0, corrected to them), in the DFT code (122 atoms): 25 s on one H100.", "r²SCAN+rVV10 points that relax a cluster, with the search for lower states (first steps chosen on PET-MAD-S v1.6.0, corrected to them), in the DFT code (122 atoms): 56 s on one H100.", "RPBE points that relax a cluster, with the search for lower states (first steps chosen on PET-OMat-S v1.0.0, corrected to them), in the DFT code, 3 runs (121 to 122 atoms): 405 to 517 s each on 32 vCPUs (AMD EPYC, AMD EPYC 9755, Intel Xeon).", "PBEsol points that relax a cluster, with the search for lower states (first steps chosen on PET-OMat-S v1.0.0, corrected to them), in the DFT code, 3 runs (121 to 122 atoms): 423 to 1,085 s each on 32 vCPUs (AMD EPYC, Intel Xeon).", "r²SCAN+rVV10 single points of a cluster lifted off its slab, with the search for lower states, in the DFT code, 2 runs (2 atoms): 80 to 189 s each on 8 vCPUs (AMD EPYC, AMD EPYC 9755).", "r²SCAN+rVV10 relaxation of a clean slab (120 atoms): 692 s on 16 vCPUs (AMD EPYC).", "test of whether clusters break a slab's bonds, on the learned potential PET-MAD-S v1.6.0 (124 atoms): 266 s on 4 vCPUs (Intel Xeon).", "test of whether clusters break a slab's bonds, on the learned potential PET-OMat-S v1.0.0 (124 atoms): 286 s on 4 vCPUs (AMD EPYC).", "drawing of a cluster's random starts, 14 runs (121 to 126 atoms): 2 to 5 s each on 4 vCPUs (AMD EPYC, Intel Xeon).", "r²SCAN+rVV10 points that relax a cluster, with the search for lower states, in the DFT code (121 atoms): 583 s on 32 vCPUs (AMD EPYC 9755).", "RPBE relaxation of a clean slab, 2 runs (120 atoms): 38 to 334 s each on 16 vCPUs (AMD EPYC).", "PBEsol relaxation of a clean slab, 2 runs (120 atoms): 32 to 488 s each on 16 vCPUs (AMD EPYC).", "r²SCAN+rVV10 single point of a clean slab, with the search for lower states, in the DFT code (120 atoms): 628 s on 16 vCPUs (AMD EPYC).", "r²SCAN+rVV10 states of a free atom in the DFT code (1 atoms): 38 s on 8 vCPUs (AMD EPYC).", "RPBE single point of a clean slab, with the search for lower states, in the DFT code (120 atoms): 284 s on 16 vCPUs (AMD EPYC).", "RPBE states of a free atom in the DFT code (1 atoms): 37 s on 8 vCPUs (Intel Xeon).", "PBEsol single point of a clean slab, with the search for lower states, in the DFT code (120 atoms): 279 s on 16 vCPUs (AMD EPYC).", "PBEsol states of a free atom in the DFT code (1 atoms): 24 s on 8 vCPUs (Intel Xeon)."]}